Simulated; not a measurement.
{"formula": "BaAc2MnS5", "space_group": "I4/mcm", "property": "altermagnetism and spin splitting", "method": {"name": "r²SCAN+rVV10", "program": "dft", "known_error": "Its classing of a given order agreed with a second analysis for all 137 antiferromagnets in our tests, so it is as sure as the calculated order and structure."}, "notes": ["The values leave out spin–orbit coupling.", "The remaining notes are on the crystal's structure and ground state.", "Without a U, the gap in r²SCAN+rVV10 of a compound with moments on an open d shell can be several times too narrow.", "r²SCAN+rVV10 can choose the wrong magnetic order, or give one to a crystal that really has none."], "structure": {"cell": {"a": 8.201, "c": 13.841}, "sites": [["Ba", "4a", 0, 0, 0.25], ["Mn", "4b", 0, 0.5, 0.25], ["Ac", "8h", 0.1616, 0.6616, 0], ["S", "4c", 0, 0, 0], ["S", "16l", 0.1515, 0.6515, 0.3612]], "relaxed_in": "r²SCAN+rVV10", "starting_structure": "a guess, made by putting other elements into another crystal's structure, and relaxing or resizing it with learned potentials"}, "values": {"is_altermagnet": false, "largest_spin_moment_within_a_sphere_μB": 3.99}, "ground_state": {"method": "r²SCAN+rVV10", "program": "dft", "energy_above_hull_meV_per_atom": 0, "magnetic_order": "antiferromagnetic"}, "notes_on_the_results": {"notes": ["In the calculated order, spins are opposed in all of the Mn–Mn pairs at 5.80 Å and in all at 6.92 Å. The real crystal's pattern can be another.", "It isn't an altermagnet, since an inversion takes one spin's atoms to the other's, which makes the two spins' bands the same at every k-point. None of the orders that were searched is one."]}}